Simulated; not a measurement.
{"formula": "La3ZnGaSe7", "space_group": "P6_3", "property": "band gap", "method": {"name": "HSE06, without phonons or spin–orbit coupling, but for the values that name the coupling", "program": "dft", "known_error": "In our tests on 150 semiconductors to which it gave 1 to 4 eV, HSE06 missed the measured gap by 0.3 eV on average, and was up to about 1 eV too narrow in ionic ones."}, "notes": ["HSE06's band edges were sought on its k-mesh, at points where the ground state's bands lie at or near their edges, and where its own levels pointed to a narrower gap. So a place that symmetry doesn't fix is usually taken from those bands, and is only rough.", "The change that spin–orbit coupling makes to the gap is from HSE06 made self-consistent with it.", "In our tests on 16 gaps under 4 eV, HSE06 with the coupling was 0.2 eV narrower than measured on average, and it can be 1 eV narrower in an ionic crystal.", "Coordinates of k are in the reciprocal axes of the conventional cell."], "values": {"band_gap_eV": 2.45, "gap_type": "indirect", "valence_top_at": "Γ", "conduction_bottom_at": "near k = (0, 0, 0.25)", "least_direct_gap_eV": 2.72, "least_direct_gap_at": "near k = (0, 0, 0.19)", "band_gap_with_spin_orbit_eV": 2.34, "valence_top_with_spin_orbit_at": "near k = (0.04, 0, 0)", "least_direct_gap_with_spin_orbit_eV": 2.57}, "structure": {"cell": {"a": 10.616, "c": 6.366}, "sites": [["La", "6c", 0.1458, 0.3744, 0], ["Zn", "2a", 0, 0, 0.4359], ["Ga", "2b", "1/3", "2/3", 0.5872], ["Se", "2b", "1/3", "2/3", 0.2146], ["Se", "6c", 0.0934, 0.5736, 0.7328], ["Se", "6c", 0.1007, 0.2547, 0.4677]], "relaxed_in": "r²SCAN+rVV10", "starting_structure": "a guess, made by putting other elements into another crystal's structure, and relaxing or resizing it with learned potentials"}, "ground_state": {"method": "r²SCAN+rVV10", "program": "dft", "energy_above_hull_meV_per_atom": 0, "band_gap_eV": 2.01, "magnetic_order": "none"}, "notes_on_the_results": {"notes": ["At their nearest, the two edges' k-points lie 0.25 Å⁻¹ apart."]}, "run_times": {"this_property": ["HSE06 single point with band energies (24 atoms, 36 k-points, bands at 5 k-points): 1.8 min on 32 vCPUs (AMD EPYC).", "HSE06 single point with band energies (24 atoms, 12 k-points, bands at 8 k-points): 1.8 min on 16 vCPUs (AMD EPYC).", "r²SCAN+SOC single point with band energies (24 atoms, 12 k-points, with a search for the band edges over many further k-points): 41 s on 16 vCPUs (AMD EPYC).", "HSE06+SOC single point with band energies (24 atoms, 12 k-points, bands at 3 k-points): 7.9 min on 32 vCPUs (AMD EPYC).", "r²SCAN single point (24 atoms, 36 k-points): 31 s on 4 vCPUs (AMD EPYC).", "r²SCAN single point (24 atoms, 96 k-points): 16 s on 16 vCPUs (AMD EPYC).", "r²SCAN single point with band energies, 2 runs (24 atoms, 36 k-points): 29 s (bands at 37 k-points) and 53 s (bands at 55 k-points) on 16 vCPUs (AMD EPYC).", "r²SCAN single point with band energies (24 atoms, 36 k-points, bands at 6 k-points): 40 s on 4 vCPUs (AMD EPYC).", "Together these used 6.3 vCPU-hours."]}}